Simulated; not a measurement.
{"series": "Diffusion of Al in place of Ni, with one Ni vacancy, along grain boundaries of NiSi (MnP type)", "what_changes": "the boundary", "about": "These values are gathered from the members' own records, and the series may have further members that aren't given here. A pair of members is compared in the methods that have both. The methods disagree on it if two put it in opposite orders, each by more than any stated margin, and it's otherwise too close to tell if one is within that margin. Signs are counted likewise. A percentage is null where the mean size is within the margin. Agreement between methods doesn't show that they're right.", "quantities": [{"quantity": "migration barrier in the easiest direction, in eV", "methods_and_checks": ["r²SCAN forms and saddles in the DFT code, from a learned potential's search, with the other methods as single points on those structures, scaled to their own lattices. They're at 0 K, with one defect in a small periodic cell. Each migration barrier counts from the lowest state in its own cell, so a boundary that binds the mover can have a higher one than the crystal and still carry more. A migration barrier leaves out the cost of forming the defect. Antisites weren't sought beside a guest, while one of the host's own defects stands for any small group that was found with that atom less or more. Too few measurements could be compared to pass or fail our migration barriers in conducting compounds. The mean error of r²SCAN was 1.56 eV for 3 loosely measured activation energies of guests in films of TiN (205% of their size, with all of ours too high). Such measurements disagree widely, and a film may have open gaps between its grains."], "members": [{"member": "(011) twin boundary", "note": "For Al in place of Ni, with one Ni vacancy, at the boundary: its route along [100] passes a form with an atom on another element's site, and such routes weren't sought systematically.", "r²SCAN": 2.17, "PBEsol": 2.14, "RPBE": 1.96}, {"member": "(101) twin boundary", "note": "At the boundary a lone Ni vacancy's lowest route passes through antisites in r²SCAN. Those weren't sought systematically beside the guest, so the guest's barrier may be too high, and its values don't compare with that vacancy's.", "r²SCAN": 1.72, "PBEsol": 1.53, "RPBE": 1.47}, {"member": "(110) twin boundary", "note": "For Al in place of Ni, with one Ni vacancy, at the boundary: its route along [001] passes a form with an atom on another element's site, and such routes weren't sought systematically.", "r²SCAN": 2.05, "PBEsol": 2.09, "RPBE": 1.88}, {"member": "(111) twin boundary", "note": "At the boundary a lone Ni vacancy's lowest route passes through antisites in r²SCAN. Those weren't sought systematically beside the guest, so the guest's barrier may be too high, and its values don't compare with that vacancy's.", "r²SCAN": 2.38, "PBEsol": 2.62, "RPBE": 2.28}], "agreement": {"margin": 0.05, "all methods": {"on_each_member's_sign": {"agree": 4, "disagree": 0}, "on_each_pair's_order": {"agree": 5, "disagree": 0, "too_close_to_tell": 1}}, "PBEsol against r²SCAN": {"on_each_member's_sign": {"agree": 4, "disagree": 0}, "on_each_pair's_order": {"agree": 5, "disagree": 0, "too_close_to_tell": 1}, "mean_difference": 0.015, "mean_absolute_difference_as_percent_of_the_mean_size": 6.0, "mean_absolute_difference_in_changes_between_members_as_percent_of_their_mean_size": 64.8}, "RPBE against r²SCAN": {"on_each_member's_sign": {"agree": 4, "disagree": 0}, "on_each_pair's_order": {"agree": 6, "disagree": 0}, "mean_difference": -0.182, "mean_absolute_difference_as_percent_of_the_mean_size": 8.8, "mean_absolute_difference_in_changes_between_members_as_percent_of_their_mean_size": 23.3}}}, {"quantity": "segregation energy of the lowest state, in eV (negative where it's bound)", "methods_and_checks": ["r²SCAN forms and saddles in the DFT code, from a learned potential's search, with the other methods as single points on those structures, scaled to their own lattices. They're at 0 K, with one defect in a small periodic cell. Each migration barrier counts from the lowest state in its own cell, so a boundary that binds the mover can have a higher one than the crystal and still carry more. A migration barrier leaves out the cost of forming the defect. Antisites weren't sought beside a guest, while one of the host's own defects stands for any small group that was found with that atom less or more. Too few measurements could be compared to pass or fail our migration barriers in conducting compounds. The mean error of r²SCAN was 1.56 eV for 3 loosely measured activation energies of guests in films of TiN (205% of their size, with all of ours too high). Such measurements disagree widely, and a film may have open gaps between its grains. "], "members": [{"member": "(011) twin boundary", "note": "For Al in place of Ni, with one Ni vacancy, at the boundary: its route along [100] passes a form with an atom on another element's site, and such routes weren't sought systematically. For Al in place of Ni, with one Ni vacancy, in the perfect crystal: its route in any direction passes a form with an atom on another element's site, and such routes weren't sought systematically.", "r²SCAN": -0.75, "PBEsol": -0.78, "RPBE": -0.67}, {"member": "(101) twin boundary", "note": "For Al in place of Ni, with one Ni vacancy, in the perfect crystal: its route in any direction passes a form with an atom on another element's site, and such routes weren't sought systematically. At the boundary a lone Ni vacancy's lowest route passes through antisites in r²SCAN. Those weren't sought systematically beside the guest, so the guest's barrier may be too high, and its values don't compare with that vacancy's.", "r²SCAN": -2.15, "PBEsol": -1.93, "RPBE": -1.74}, {"member": "(110) twin boundary", "note": "For Al in place of Ni, with one Ni vacancy, at the boundary: its route along [001] passes a form with an atom on another element's site, and such routes weren't sought systematically. For Al in place of Ni, with one Ni vacancy, in the perfect crystal: its route in any direction passes a form with an atom on another element's site, and such routes weren't sought systematically.", "r²SCAN": -1.04, "PBEsol": -1.02, "RPBE": -0.92}, {"member": "(111) twin boundary", "note": "For Al in place of Ni, with one Ni vacancy, in the perfect crystal: its route in any direction passes a form with an atom on another element's site, and such routes weren't sought systematically. At the boundary a lone Ni vacancy's lowest route passes through antisites in r²SCAN. Those weren't sought systematically beside the guest, so the guest's barrier may be too high, and its values don't compare with that vacancy's.", "r²SCAN": -1.42, "PBEsol": -1.52, "RPBE": -1.24}], "agreement": {"margin": 0.05, "all methods": {"on_each_member's_sign": {"agree": 4, "disagree": 0}, "on_each_pair's_order": {"agree": 6, "disagree": 0}}, "PBEsol against r²SCAN": {"on_each_member's_sign": {"agree": 4, "disagree": 0}, "on_each_pair's_order": {"agree": 6, "disagree": 0}, "mean_difference": 0.0275, "mean_absolute_difference_as_percent_of_the_mean_size": 6.9, "mean_absolute_difference_in_changes_between_members_as_percent_of_their_mean_size": 22.1}, "RPBE against r²SCAN": {"on_each_member's_sign": {"agree": 4, "disagree": 0}, "on_each_pair's_order": {"agree": 6, "disagree": 0}, "mean_difference": 0.197, "mean_absolute_difference_as_percent_of_the_mean_size": 14.7, "mean_absolute_difference_in_changes_between_members_as_percent_of_their_mean_size": 22.9}}}, {"quantity": "migration barrier in the easiest direction less the perfect crystal's, in eV", "methods_and_checks": ["r²SCAN forms and saddles in the DFT code, from a learned potential's search, with the other methods as single points on those structures, scaled to their own lattices. They're at 0 K, with one defect in a small periodic cell. Each migration barrier counts from the lowest state in its own cell, so a boundary that binds the mover can have a higher one than the crystal and still carry more. A migration barrier leaves out the cost of forming the defect. Antisites weren't sought beside a guest, while one of the host's own defects stands for any small group that was found with that atom less or more. Too few measurements could be compared to pass or fail our migration barriers in conducting compounds. The mean error of r²SCAN was 1.56 eV for 3 loosely measured activation energies of guests in films of TiN (205% of their size, with all of ours too high). Such measurements disagree widely, and a film may have open gaps between its grains."], "members": [{"member": "(011) twin boundary", "note": "For Al in place of Ni, with one Ni vacancy, at the boundary: its route along [100] passes a form with an atom on another element's site, and such routes weren't sought systematically. For Al in place of Ni, with one Ni vacancy, in the perfect crystal: its route in any direction passes a form with an atom on another element's site, and such routes weren't sought systematically.", "r²SCAN": -0.06, "PBEsol": -0.03, "RPBE": 0.0}, {"member": "(101) twin boundary", "note": "For Al in place of Ni, with one Ni vacancy, in the perfect crystal: its route in any direction passes a form with an atom on another element's site, and such routes weren't sought systematically. At the boundary a lone Ni vacancy's lowest route passes through antisites in r²SCAN. Those weren't sought systematically beside the guest, so the guest's barrier may be too high, and its values don't compare with that vacancy's.", "r²SCAN": -0.51, "PBEsol": -0.64, "RPBE": -0.49}, {"member": "(110) twin boundary", "note": "For Al in place of Ni, with one Ni vacancy, at the boundary: its route along [001] passes a form with an atom on another element's site, and such routes weren't sought systematically. For Al in place of Ni, with one Ni vacancy, in the perfect crystal: its route in any direction passes a form with an atom on another element's site, and such routes weren't sought systematically.", "r²SCAN": -0.19, "PBEsol": -0.08, "RPBE": -0.08}, {"member": "(111) twin boundary", "note": "For Al in place of Ni, with one Ni vacancy, in the perfect crystal: its route in any direction passes a form with an atom on another element's site, and such routes weren't sought systematically. At the boundary a lone Ni vacancy's lowest route passes through antisites in r²SCAN. Those weren't sought systematically beside the guest, so the guest's barrier may be too high, and its values don't compare with that vacancy's.", "r²SCAN": 0.15, "PBEsol": 0.44, "RPBE": 0.33}], "agreement": {"margin": 0.05, "all methods": {"on_each_member's_sign": {"agree": 3, "disagree": 0, "too_close_to_tell": 1}, "on_each_pair's_order": {"agree": 5, "disagree": 0, "too_close_to_tell": 1}}, "PBEsol against r²SCAN": {"on_each_member's_sign": {"agree": 3, "disagree": 0, "too_close_to_tell": 1}, "on_each_pair's_order": {"agree": 5, "disagree": 0, "too_close_to_tell": 1}, "mean_difference": 0.075, "mean_absolute_difference_as_percent_of_the_mean_size": 61.5, "mean_absolute_difference_in_changes_between_members_as_percent_of_their_mean_size": 63.5}, "RPBE against r²SCAN": {"on_each_member's_sign": {"agree": 3, "disagree": 0, "too_close_to_tell": 1}, "on_each_pair's_order": {"agree": 6, "disagree": 0}, "mean_difference": 0.0925, "mean_absolute_difference_as_percent_of_the_mean_size": 40.7, "mean_absolute_difference_in_changes_between_members_as_percent_of_their_mean_size": 25.1}}}, {"quantity": "activation energy of that mover's dilute flux in the easiest direction less the perfect crystal's, in eV (with the segregation energy counted)", "methods_and_checks": ["r²SCAN forms and saddles in the DFT code, from a learned potential's search, with the other methods as single points on those structures, scaled to their own lattices. They're at 0 K, with one defect in a small periodic cell. Each migration barrier counts from the lowest state in its own cell, so a boundary that binds the mover can have a higher one than the crystal and still carry more. A migration barrier leaves out the cost of forming the defect. Antisites weren't sought beside a guest, while one of the host's own defects stands for any small group that was found with that atom less or more. Too few measurements could be compared to pass or fail our migration barriers in conducting compounds. The mean error of r²SCAN was 1.56 eV for 3 loosely measured activation energies of guests in films of TiN (205% of their size, with all of ours too high). Such measurements disagree widely, and a film may have open gaps between its grains. "], "members": [{"member": "(011) twin boundary", "note": "For Al in place of Ni, with one Ni vacancy, at the boundary: its route along [100] passes a form with an atom on another element's site, and such routes weren't sought systematically. For Al in place of Ni, with one Ni vacancy, in the perfect crystal: its route in any direction passes a form with an atom on another element's site, and such routes weren't sought systematically.", "r²SCAN": -0.82, "PBEsol": -0.81, "RPBE": -0.67}, {"member": "(101) twin boundary", "note": "For Al in place of Ni, with one Ni vacancy, in the perfect crystal: its route in any direction passes a form with an atom on another element's site, and such routes weren't sought systematically. At the boundary a lone Ni vacancy's lowest route passes through antisites in r²SCAN. Those weren't sought systematically beside the guest, so the guest's barrier may be too high, and its values don't compare with that vacancy's.", "r²SCAN": -2.66, "PBEsol": -2.57, "RPBE": -2.23}, {"member": "(110) twin boundary", "note": "For Al in place of Ni, with one Ni vacancy, at the boundary: its route along [001] passes a form with an atom on another element's site, and such routes weren't sought systematically. For Al in place of Ni, with one Ni vacancy, in the perfect crystal: its route in any direction passes a form with an atom on another element's site, and such routes weren't sought systematically.", "r²SCAN": -1.22, "PBEsol": -1.1, "RPBE": -1.0}, {"member": "(111) twin boundary", "note": "For Al in place of Ni, with one Ni vacancy, in the perfect crystal: its route in any direction passes a form with an atom on another element's site, and such routes weren't sought systematically. At the boundary a lone Ni vacancy's lowest route passes through antisites in r²SCAN. Those weren't sought systematically beside the guest, so the guest's barrier may be too high, and its values don't compare with that vacancy's.", "r²SCAN": -1.27, "PBEsol": -1.08, "RPBE": -0.92}], "agreement": {"margin": 0.05, "all methods": {"on_each_member's_sign": {"agree": 4, "disagree": 0}, "on_each_pair's_order": {"agree": 5, "disagree": 0, "too_close_to_tell": 1}}, "PBEsol against r²SCAN": {"on_each_member's_sign": {"agree": 4, "disagree": 0}, "on_each_pair's_order": {"agree": 5, "disagree": 0, "too_close_to_tell": 1}, "mean_difference": 0.103, "mean_absolute_difference_as_percent_of_the_mean_size": 6.9, "mean_absolute_difference_in_changes_between_members_as_percent_of_their_mean_size": 10.2}, "RPBE against r²SCAN": {"on_each_member's_sign": {"agree": 4, "disagree": 0}, "on_each_pair's_order": {"agree": 5, "disagree": 0, "too_close_to_tell": 1}, "mean_difference": 0.287, "mean_absolute_difference_as_percent_of_the_mean_size": 19.3, "mean_absolute_difference_in_changes_between_members_as_percent_of_their_mean_size": 17.4}}}]}